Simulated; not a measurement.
{"series": "Interstitial B at the dislocations of Rh", "what_changes": "the dislocation", "about": "These values are gathered from the members' own records, and the series may have further members that aren't given here. A pair of members is compared in the methods that have both. The methods disagree on it if two put it in opposite orders, each by more than any stated margin, and it's otherwise too close to tell if one is within that margin. Signs are counted likewise. A percentage is null where the mean size is within the margin. Agreement between methods doesn't show that they're right.", "quantities": [{"quantity": "the binding energy at the best place found, in eV (positive for attraction)", "methods_and_checks": ["Plane-wave PAW DFT, on periodic arrays of dislocations 1 to 4 nm apart. PBEsol relaxed the structures, or RPBE those of Fe, Co and Ni, and the other methods are single points. This kind of calculation narrowly missed its check against measurements. r²SCAN gave 9 of 13 bindings within a factor of 1.5 (median error 18%), while H in Al, N in Fe, O in Ta and Ag in Al were 36 to 70% too weak. Differences between like cases had 13 of 16 signs right, but a median error of 53%, where 50% was allowed. That covers only the hosts Al, Fe, Ni, Cu, Ag, Ta and W."], "members": [{"member": "1/2⟨110⟩ edge dislocation"}, {"member": "1/2⟨110⟩ 60° dislocation", "PBEsol": 0.8}]}]}